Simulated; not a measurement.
{"material": "R-3m GeSb₂Te₄(0001) on Fm-3m GeTe(111)", "family": "junctions of semiconductors and insulators", "design": {"substrate": "GeTe Fm-3m", "film": "GeSb2Te4", "fit": 1}, "method": "One abrupt interface between two stoichiometric slabs in vacuum, at 0 K, with the film strained to the substrate. Indices are on the axes of each space group's standard setting. Each crystal was relaxed beforehand in r²SCAN+rVV10 in VASP. The learned potential PET-MAD ranked its faces and endings, and with D3 chose the arrangement, and but for magnetic metals and some other magnets set the film's thinning and inner displacements and each slab's far face, which DFT holds as they are. r²SCAN+rVV10 in our DFT code (PAW, 480 eV, dipole correction) relaxed up to 6 Å on each side of the interface, and the same atoms of each slab alone, for up to three pairs of endings. The values are those of the pair with the highest work of separation less the cost of its two cuts, which is the potential's less what the bare slabs gain in DFT. Band edges are those of the unstrained bulk crystals in HSE06, plus any spin–orbit shift, lined up by the atoms' potentials in each slab's middle, and followed to the interface along any field there. The spin–orbit shifts of GeTe and GeSb₂Te₄ are HSE06's own, on that build. They're how far the whole zone's edges move, against the mean potential, when the coupling is turned on.", "check_against_measurements": {"summary": "The valence offsets were compared with published measurements on 103 pairs, whatever face was measured, and the conduction offsets on 40, many of them derived from measured gaps. They were 0.91 and 0.93 eV off (root mean square). Half of the valence offsets were within 0.38 eV, but 19 missed by over 1 eV, and the worst by 3.9 eV. Sorted afterwards, those with a face that is said to be made neutral by a partly filled plane, or with a warning of a field, did no better than predicting no change, and those with a gap of over 6 eV were about 1.2 eV off. The work and the dipole are unchecked. About a fifth of the library was added after this comparison: most of its magnets, ordered alloys and semimetals, every crystal of over 24 atoms, and those with Pr, Nd or a noble gas.", "properties": {"valence offset": {"bar": "missed, with a mean error in a change of 0.92 eV, against a bar of 0.35 and 1.76 for predicting no change", "least_change_taken_as_resolved": "0.95 eV"}, "conduction offset": {"bar": "missed, with a mean error in a change of 0.70 eV, against a bar of 0.35 and 1.42 for predicting no change", "least_change_taken_as_resolved": "0.95 eV"}}}, "known_limit": "Our DFT code often warns that a k-mesh, which is shifted off Γ, lacks the crystal's symmetry. For 107 bulk crystals with that warning, the HSE06 gaps were within 0.1 eV of VASP's. Its effect on the slabs is untested.", "warnings": ["GeSb₂Te₄ is a small ordered cell, which stands for a crystal whose mixed atoms are usually disordered. Its gap and band edges may differ from a random one's by a few tenths of an eV.", "Nothing tests how far the two crystals would react in time, or whether this interface could be grown. Other faces, endings or oxygen contents can give very different values."], "caution": "Some of these results are doubtful; see the notes after them.", "substrate": {"formula": "GeTe", "space_group": "Fm-3m", "lattice_lengths_A": [5.945, 5.945, 5.945], "face": "(111)", "cells_in_the_ending": 2, "outer_planes_before_relaxing": "Ge, Te₂ at 1.7 Å", "on_the_relaxed_bare_face": "each element's outermost atom lies at a depth of 0.0 Å for Ge and 1.3 Å for Te", "hse06_gap_eV": 0.26, "r2scan_rvv10_gap_without_spin_orbit_coupling_eV": 0.12, "spin_orbit_coupling_included": true, "bare_ionisation_energy_eV": 4.43, "bare_electron_affinity_eV": 4.17}, "film": {"formula": "GeSb2Te4", "space_group": "R-3m", "lattice_lengths_A": [4.26, 4.26, 41.25], "face": "(0001)", "cells_in_the_ending": 1, "outer_planes_before_relaxing": "Te, Sb at 1.7 Å", "on_the_relaxed_bare_face": "each element's outermost atom lies at a depth of 0.0 Å for Te, 1.7 Å for Sb and 5.4 Å for Ge", "note": "The lattice lengths are the unstrained crystal's, and the bare levels the strained film's.", "hse06_gap_eV": 0.12, "r2scan_rvv10_gap_without_spin_orbit_coupling_eV": 0.31, "spin_orbit_coupling_included": true, "bare_ionisation_energy_eV": 4.55, "bare_electron_affinity_eV": 4.42}, "fit": "2 cells of GeSb₂Te₄(0001) on 2 of GeTe(111), with [1-210] along [10-1], in 30.6 Å² and 56 atoms; the film is strained by −1.3% and −1.3% in the plane and +1.5% along its normal", "values": {"valence_offset_eV": null, "conduction_offset_eV": null, "work_of_separation_J_per_m2": 0.49, "shortest_distance_across_A": 3.13, "interface_dipole_eV": null, "alignment": null}, "standard_errors": {"valence_offset_eV": null, "conduction_offset_eV": null, "interface_dipole_eV": null}, "definitions": {"valence_offset_eV": "The film's valence edge less the substrate's.", "conduction_offset_eV": "The film's conduction edge less the substrate's.", "work_of_separation_J_per_m2": "The energy to part the interface into two relaxed slabs, with the film still strained.", "shortest_distance_across_A": "The shortest distance between an atom of the substrate and one of the film.", "interface_dipole_eV": "How far joining raises the film's levels against the substrate's, from where a common vacuum level puts them.", "standard_errors": "Rough allowances for tied endings, a field in a slab, charge in r²SCAN's bands or a semimetal's gap on the k-mesh. They aren't statistical, and leave out the method's own error."}, "search": ["the learned potential PET-MAD, with D3's dispersion, relaxed 32 placings, and has a work of separation of 0.50 J/m² for this one", "GeTe(111) is made neutral by a partly filled outer plane, and ends, before relaxing and in 2 cells of its face, in Ge, Te₂ at 1.7 Å", "GeSb₂Te₄ ends, before relaxing and in one cell of its face, in Te, Sb at 1.7 Å"], "other_endings": [], "bonding": "shortest distance across 3.13 Å (Te–Ge, the film's atom first); contacts within 1.17 times their covalent radii and 0.7 Å of both atoms' shortest: none", "structure": {"cell_A": [[4.204, 0.0, 0.0], [0.0, 7.281, 0.0], [0.0, 0.0, 64.0]], "symbols": "Ge Te Te Ge Ge Te Te Ge Ge Te Te Ge Ge Te Te Ge Ge Te Te Ge Ge Te Te Ge Ge Te Te Ge Te Sb Te Ge Te Sb Te Te Sb Te Ge Te Sb Te Te Sb Te Ge Te Sb Te Te Sb Te Ge Te Sb Te", "substrate_atoms": 28, "positions_from_the_learned_potential_A": [[2.12, 6.06, 6.78], [0.01, 4.82, 8.16], [2.11, 1.15, 8.17], [0.01, 0.04, 9.71], [2.11, 3.71, 10.23], [2.1, 6.01, 11.78], [0.0, 2.41, 11.69], [2.1, 1.21, 13.46], [4.2, 4.85, 13.46], [0.0, 7.28, 15.17], [2.1, 3.64, 15.17], [0.0, 2.43, 16.89], [2.1, 6.07, 16.89], [2.1, 1.21, 18.61], [4.2, 4.85, 18.61], [2.1, 3.64, 20.32], [0.0, 7.28, 20.32], [0.0, 2.43, 22.04], [2.1, 6.07, 22.04], [0.0, 4.85, 23.75], [2.1, 1.21, 23.75], [2.09, 3.69, 25.41], [4.19, 0.01, 25.47], [2.14, 5.98, 27.0], [4.19, 2.39, 27.46], [4.17, 4.91, 28.96], [2.08, 1.24, 28.99], [2.11, 3.62, 30.37], [4.16, 4.96, 57.22], [2.05, 6.18, 55.49], [4.16, 0.11, 53.46], [4.15, 4.96, 51.78], [2.05, 6.18, 50.07], [2.05, 3.75, 48.03], [4.16, 4.96, 46.31], [2.06, 6.18, 43.3], [4.15, 0.11, 41.58], [4.16, 4.96, 39.54], [2.05, 6.18, 37.83], [2.06, 3.75, 36.15], [4.17, 4.97, 34.07], [2.06, 6.2, 32.37], [2.06, 1.32, 57.22], [4.16, 2.54, 55.49], [2.05, 3.75, 53.46], [2.05, 1.32, 51.78], [4.16, 2.54, 50.07], [4.15, 0.11, 48.03], [2.05, 1.32, 46.31], [4.16, 2.54, 43.3], [2.05, 3.75, 41.58], [2.05, 1.32, 39.54], [4.15, 2.54, 37.83], [4.16, 0.11, 36.13], [2.08, 1.31, 34.18], [4.16, 2.52, 32.39]], "relaxed_positions_A": [[2.12, 6.06, 6.78], [0.01, 4.82, 8.16], [2.11, 1.15, 8.17], [0.01, 0.04, 9.71], [2.11, 3.71, 10.23], [2.1, 6.01, 11.78], [0.0, 2.41, 11.69], [2.1, 1.21, 13.46], [4.2, 4.85, 13.46], [0.0, 7.28, 15.17], [2.1, 3.64, 15.17], [0.0, 2.43, 16.89], [2.1, 6.07, 16.89], [2.1, 1.21, 18.61], [4.2, 4.85, 18.61], [2.1, 3.64, 20.32], [0.0, 7.28, 20.32], [0.0, 2.43, 22.04], [2.1, 6.07, 22.04], [0.0, 4.85, 23.75], [2.1, 1.21, 23.75], [2.1, 3.68, 25.43], [4.2, 0.03, 25.47], [2.1, 6.01, 26.98], [4.2, 2.4, 27.42], [4.19, 4.92, 28.92], [2.09, 1.25, 28.96], [2.09, 3.63, 30.29], [4.18, 4.97, 57.2], [2.08, 6.19, 55.48], [4.18, 0.12, 53.44], [4.18, 4.97, 51.76], [2.08, 6.18, 50.05], [2.07, 3.76, 48.02], [4.18, 4.97, 46.29], [2.08, 6.19, 43.28], [4.18, 0.12, 41.56], [4.18, 4.97, 39.52], [2.07, 6.19, 37.81], [2.08, 3.75, 36.11], [4.18, 4.96, 34.04], [2.08, 6.18, 32.33], [2.08, 1.33, 57.2], [4.18, 2.55, 55.48], [2.08, 3.76, 53.44], [2.07, 1.33, 51.76], [4.18, 2.54, 50.05], [4.18, 0.12, 48.02], [2.08, 1.33, 46.29], [4.18, 2.55, 43.28], [2.07, 3.76, 41.56], [2.08, 1.33, 39.52], [4.18, 2.55, 37.81], [4.18, 0.11, 36.11], [2.08, 1.3, 34.13], [4.18, 2.51, 32.33]], "largest_force_eV_per_A": 0.07}, "notes_on_the_results": {"warnings": ["GeTe's bare levels, and so the dipole, are those of its partly filled plane, and may be far from a real surface's. So may the line-up, where the crystals hardly bond.", "Spin–orbit coupling may close or invert GeTe's gap, so its edges may be out by a few tenths of an eV.", "Spin–orbit coupling may close or invert GeSb₂Te₄'s gap, so its edges may be out by a few tenths of an eV.", "The comparison with measurements had no search of the whole zone, and took every spin–orbit shift from r²SCAN, so it doesn't test how the edges of GeTe and GeSb₂Te₄ are found here."], "why_null": "Values of valence_offset_eV, conduction_offset_eV, interface_dipole_eV and alignment that aren't known to be sound are left out."}, "run_times": ["structure search with the learned potential PET-MAD and D3 (56 atoms): 92 s on 16 vCPUs (AMD EPYC).", "r²SCAN+rVV10 potentials and edges of a bulk crystal in our DFT code, 2 runs (2 to 7 atoms): 3 to 18 s each on 16 vCPUs (AMD EPYC, Intel Xeon).", "HSE06 band edges of a bulk crystal in our DFT code, 2 runs (2 to 7 atoms): 5 to 31 s each on 16 vCPUs (AMD EPYC).", "r²SCAN+rVV10 relaxation of a slab in our DFT code, 3 runs (28 to 56 atoms): 43 to 103 s each on 16 vCPUs (AMD EPYC).", "r²SCAN+rVV10 single point of a slab in our DFT code, 3 runs (28 to 56 atoms): 26 to 124 s each on 16 vCPUs (AMD EPYC, Intel Xeon).", "HSE06 band edges of GeTe, at listed points and over the zone, in our DFT code (2 atoms): 10 s on 16 vCPUs (AMD EPYC).", "HSE06 band edges of GeTe over the zone, without and with spin–orbit coupling, each started from r²SCAN, in our DFT code (2 atoms): 27 s on 16 vCPUs (Intel Xeon).", "HSE06 band edges of GeSb₂Te₄, at listed points and over the zone, in our DFT code (7 atoms): 35 s on 16 vCPUs (Intel Xeon).", "HSE06 band edges of GeSb₂Te₄ over the zone, without and with spin–orbit coupling, each started from r²SCAN, in our DFT code (7 atoms): 131 s on 16 vCPUs (Intel Xeon)."]}